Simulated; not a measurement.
{"formula": "Y4NiAl", "space_group": "F-43m", "property": "phonon-limited electrical resistivity", "method": {"name": "An attempt at harmonic phonons and their coupling to the electrons by linear response in r²SCAN, without spin–orbit coupling, and then at the Boltzmann equation, whose result our own script scales to the converged plasma energy", "program": "dft", "known_error": "In our tests it gave 0.35 to 1.6 times the measured resistivities of 37 compounds, and typically 0.85 times. Those runs had passed the checks that this one failed."}, "notes": ["The DFT code relaxed the crystal again in r²SCAN, where its volume is the same. Linear response gave its harmonic phonons and their coupling to the electrons, on a mesh that stands for a supercell 13 Å wide. The electrons' smearing of 0.4 eV, with which the phonons were calculated, can hide a weak charge-density wave. For the sums over the Fermi surface, the phonons and their coupling were interpolated onto a much denser mesh.", "Spin fluctuations are left out, and if they are strong here they would add to the resistivity."], "caution": "Some of these results are doubtful; see the notes after them.", "structure": {"cell": {"a": 13.428}, "sites": [["Y", "16e", 0.1006, 0.1006, 0.1006], ["Y", "24f", 0.3129, 0, 0], ["Y", "24g", 0.5589, 0.25, 0.25], ["Ni", "16e", 0.8927, 0.8927, 0.8927], ["Al", "16e", 0.3272, 0.3272, 0.3272]], "relaxed_in": "r²SCAN", "starting_structure": "a guess, made by putting other elements into another crystal's structure, and relaxing or resizing it with learned potentials"}, "values": {"resistivity_300K_microohm_cm": null}, "ground_state": {"method": "r²SCAN", "program": "dft", "energy_above_hull_meV_per_atom": 0, "magnetic_order": "none"}, "notes_on_the_results": {"notes": ["No value is given. Its Fermi surface has features that are too fine for the mesh. There were 3 runs, in which the phonons' mesh, the k-points and the Fermi surface's mesh stood for supercells of the following widths. At 13, 27 and 81 Å, the Fermi surface wasn't well resolved, and λ was 0.48. At 13, 27 and 107 Å, the Fermi surface wasn't well resolved, and λ was 0.49. At 13, 27 and 161 Å, the Fermi surface wasn't well resolved, and λ was 0.48. No larger mesh was tried, by our limits on a calculation's memory and time.", "The run's numbers follow all the same. They may be far off.", "By the Boltzmann equation, phonons give a perfect crystal 271 μΩ cm at 300 K.", "Carriers, in r²SCAN: a plasma energy of 1.59 eV, 0.94 states per eV per atom at the Fermi level, and a root mean square speed of 0.16 × 10⁶ m/s.", "Scattering: λ = 0.48, and λ_tr = 0.48 with each collision counted by how much it turns the current. Half of λ_tr comes from phonons under 11.8 meV. The lifetime, by Drude's formula, is 7.13 fs.", "In μΩ cm, the resistivity is 1207 λ_tr over the square of the plasma energy in eV, times 0.98 for how fully 300 K excites the phonons, and times 1.22 for the rest: the current favours the states that scatter least, and the bands change within kT of the Fermi level. With only the temperature and the phonons' excitation changed, as in Ziman's formula, it rises by 0.350% per K at 300 K, and falls to 51.6 μΩ cm at 77 K, where that formula errs high. Half of the resistivity at 77 K comes from phonons under 10.6 meV.", "The mean free path, weighted by the current, is 1.41 nm. That is so short that a real crystal's resistivity would begin to saturate, below this value. A square wire 8 nm wide along an edge of the cubic cell would have 302 μΩ cm, if its walls scatter every electron diffusely. Wires in other directions may differ: in our two tests on cubic metals, they gave up to 7% more in NiAl, and about twice as much in ReO₃.", "By Drude's formula, the resistivity is scaled from the plasma energy on the Fermi surface's mesh to the converged one. The mean free path isn't scaled, and its change with the mesh isn't given. With an eighth of the points on the mesh for the Fermi surface, the resistivity comes out 4% higher, and the wire's differs by 3%. The density of states on the mesh for the Fermi surface is 15% below the converged one, so λ is probably about as much too low. The figure that is given for the states at the Fermi level is the converged one, and not the mesh's. These numbers are from the run at 13, 27 and 161 Å. At q = (0.5, 0.5, 0.5) in the reciprocal axes of the cell that is given, where a distortion would double the primitive cell, the phonons are merely interpolated, so an instability there could be missed."]}, "run_times": {"this_property": ["r²SCAN single point (24 atoms, 16 k-points): 14 s on 4 vCPUs (Intel Xeon).", "r²SCAN single point (24 atoms, 6×6×6 k-mesh): 19 s on 16 vCPUs (Intel Xeon).", "r²SCAN relaxation (24 atoms, 4×4×4 k-mesh, 2 steps): 11 s on 16 vCPUs (Intel Xeon).", "r²SCAN DFPT electron–phonon coupling with its ground state, Boltzmann resistivity and Eliashberg equations, 3 runs (24 atoms, 32 k-points, 4-point q-mesh): from 6.1 h (864-point fine k- and q-mesh) to 8.0 h (2,048-point fine k- and q-mesh) on 60 vCPUs (Intel Xeon), summing to 20 h.", "Together these used 1225 vCPU-hours."]}}